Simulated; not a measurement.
{"material": "C2/m TaAs₂(20-1) on P2₁/c Pb₂O₃(10-1)", "family": "metals on semiconductors and insulators", "design": {"substrate": "Pb2O3", "film": "TaAs2", "fit": 1}, "method": "One abrupt interface between two stoichiometric slabs in vacuum, at 0 K, with the film strained to the substrate. Indices are on the axes of each space group's standard setting. Each crystal was relaxed beforehand in r²SCAN+rVV10 in VASP. The learned potential PET-MAD ranked its faces and endings, and with D3 chose the arrangement, and but for magnetic metals and some other magnets set the film's thinning and inner displacements and each slab's far face, which DFT holds as they are. r²SCAN+rVV10 in our DFT code (PAW, 480 eV, dipole correction) relaxed up to 6 Å on each side of the interface, and the same atoms of each slab alone, for up to three pairs of endings. The values are those of the pair with the highest work of separation less the cost of its two cuts, which is the potential's less what the bare slabs gain in DFT. Band edges are those of the unstrained bulk crystals in HSE06, plus any spin–orbit shift from r²SCAN in VASP, lined up by the atoms' potentials in each slab's middle, and followed to the interface along any field there.", "check_against_measurements": {"summary": "The barriers were compared with published measurements on 249 pairs, whatever face was measured and with a pair's two barriers related by its measured gap, and were 0.45 eV off for electrons and 0.53 for holes (root mean square), with the largest misses on wide gaps. Their differences between two substrates under one metal beat predicting none, though for electrons only narrowly without the gaps of over 5 eV, but those between two metals on one substrate didn't: they were 0.44 eV off against 0.38, though 70% of those measured at 0.2 eV or more had the right sign. The works were compared with those of 62 pairs, mostly from liquid drops on ceramics or glass and then raised by 28% (the median by which the solid metals' calculated surface energies exceed their liquids' measured surface tensions), and were 0.76 J/m² too high on average, most of all on nitrides, SiC and diamond, and their differences were worse than predicting none (1.04 against 0.54 J/m²). The dipole is unchecked. Where two metals' barriers were calculated to differ by 0.65 eV or more, the measured difference was typically a third of that, so a ranking of metals is the calculation's, and may not hold in real contacts. The 25 electron barriers that were calculated at 0.6 eV or less, with 1.5 eV or more for holes, were 0.5 eV too low on average. About a fifth of the library was added after this comparison: most of its magnets, ordered alloys and semimetals, every crystal of over 24 atoms, and those with Pr, Nd or a noble gas. Eleven electron barriers with those metals, seven of them Cr's, were then 0.77 eV off, or 0.43 without Cr on BN, which was 2.2 eV too low. Three more were stopped unfinished.", "properties": {"electron barrier": {"bar": "missed, with an error in a change of substrate of 0.63 eV, against a bar of 0.40 and 1.31 for predicting no change", "least_change_taken_as_resolved": "0.65 eV"}, "hole barrier": {"bar": "missed, with an error in a change of substrate of 0.80 eV, against a bar of 0.40 and 1.71 for predicting no change", "least_change_taken_as_resolved": "0.8 eV"}}, "failed": {"a barrier's change between two metals on one substrate": "an error of 0.44 eV, against a bar of 0.40 and 0.38 for predicting no change", "work of separation": "an error in a change of 1.04 J/m², against a bar of 0.45 and 0.54 for predicting no change"}}, "known_limit": "Against measurements of liquid metals on crystals with a gap, this method's works of separation did worse than predicting no change. They are those of ideal, clean faces, and can be many times the measured ones, above all on diamond, SiC and nitrides.", "warnings": ["Nothing tests how far the two crystals would react in time, or whether this interface could be grown. Other faces, endings or oxygen contents can give very different values."], "caution": "Some of these results are doubtful; see the notes after them.", "substrate": {"formula": "Pb2O3", "space_group": "P2_1/c", "lattice_lengths_A": [7.562, 5.659, 7.824], "face": "(10-1)", "cells_in_the_ending": 1, "outer_planes_before_relaxing": "O, O₂ at 0.5 Å, Pb₂ at 1.1 Å, Pb₂ at 1.5 Å", "on_the_relaxed_bare_face": "each element's outermost atom lies at a depth of 0.0 Å for O and 0.9 Å for Pb", "hse06_gap_eV": 1.99, "r2scan_rvv10_gap_without_spin_orbit_coupling_eV": 1.41, "spin_orbit_coupling_included": true, "bare_ionisation_energy_eV": 6.59, "bare_electron_affinity_eV": 4.61}, "film": {"formula": "TaAs2", "space_group": "C2/m", "lattice_lengths_A": [9.348, 3.406, 7.78], "face": "(20-1)", "cells_in_the_ending": 1, "outer_planes_before_relaxing": "As₂, Ta at 0.8 Å, Ta at 1.9 Å, As₂ at 2.6 Å", "on_the_relaxed_bare_face": "each element's outermost atom lies at a depth of 0.0 Å for As and 0.8 Å for Ta", "note": "The lattice lengths are the unstrained crystal's, and the bare levels the strained film's.", "bare_work_function_eV": 5.12}, "fit": "4 cells of TaAs₂(20-1) on 2 of Pb₂O₃(10-1), with [1-32] along [101], in 96.1 Å² and 212 atoms; the film is strained by +4.4% and −0.7% in the plane and −0.5% along its normal", "values": {"electron_barrier_eV": 0.54, "hole_barrier_eV": 1.45, "work_of_separation_J_per_m2": 2.05, "shortest_distance_across_A": 1.73, "interface_dipole_eV": -0.02}, "standard_errors": {}, "definitions": {"electron_barrier_eV": "The substrate's conduction edge less the Fermi level.", "hole_barrier_eV": "The Fermi level less the substrate's valence edge.", "work_of_separation_J_per_m2": "The energy to part the interface into two relaxed slabs, with the film still strained.", "shortest_distance_across_A": "The shortest distance between an atom of the substrate and one of the film.", "interface_dipole_eV": "How far joining raises the film's levels against the substrate's, from where a common vacuum level puts them."}, "search": ["the learned potential PET-MAD, with D3's dispersion, relaxed 32 placings, and has a work of separation of 2.14 J/m² for this one", "Pb₂O₃ ends, before relaxing and in one cell of its face, in O, O₂ at 0.5 Å, Pb₂ at 1.1 Å, Pb₂ at 1.5 Å", "TaAs₂ ends, before relaxing and in one cell of its face, in As₂, Ta at 0.8 Å, Ta at 1.9 Å, As₂ at 2.6 Å"], "other_endings": [], "bonding": "shortest distance across 1.73 Å (As–O, the film's atom first); contacts within 1.17 times their covalent radii and 0.7 Å of both atoms' shortest: As–O 3.1 per nm² at 1.73–1.74 Å, Ta–O 3.1 per nm² at 1.80–1.81 Å", "structure": {"cell_A": [[0.0, 8.49, 0.0], [-11.317, 0.0, 0.0], [0.0, 0.0, 50.4]], "symbols": "O O O Pb Pb Pb Pb O O O O O O Pb Pb Pb Pb O O O O O O Pb Pb Pb Pb O O O O O O Pb Pb Pb Pb O O O O O O Pb Pb Pb Pb O O O O O O Pb Pb Pb Pb O O O O O O Pb Pb Pb Pb O O O O O O Pb Pb Pb Pb O O O O O O Pb Pb Pb Pb O O O O O O Pb Pb Pb Pb O O O O O O Pb Pb Pb Pb O O O O O O Pb Pb Pb Pb O O O O O O Pb Pb Pb Pb O O O O O O Pb Pb Pb Pb O O O As As Ta Ta As As As As Ta Ta As As As As Ta Ta As As As As Ta Ta As As As As Ta Ta As As As As Ta Ta As As As As Ta Ta As As As As Ta Ta As As As As Ta Ta As As As As Ta Ta As As As As Ta Ta As As As As Ta Ta As As", "substrate_atoms": 140, "positions_from_the_learned_potential_A": [[-3.43, 5.74, 7.59], [-0.67, 4.03, 7.81], [-3.62, 2.29, 8.14], [-1.53, 1.86, 8.53], [-1.59, 5.79, 8.6], [-4.38, 4.14, 8.71], [-4.35, 7.99, 8.68], [-2.13, 7.78, 9.21], [-5.36, 6.04, 9.6], [-2.62, 4.65, 10.1], [-5.31, 3.17, 10.5], [-2.24, 1.76, 10.85], [-4.9, 0.1, 10.97], [-1.41, 8.08, 11.56], [-1.43, 3.64, 11.66], [-4.21, 1.86, 11.92], [-4.19, 5.86, 12.01], [-0.73, 5.43, 12.51], [-3.35, 3.71, 12.7], [-0.38, 2.35, 13.12], [-3.21, 0.83, 13.67], [-0.52, 7.97, 14.09], [-3.55, 6.28, 14.33], [-1.36, 5.81, 14.79], [-1.39, 1.36, 14.82], [-4.27, 8.08, 15.18], [-4.3, 3.63, 15.2], [-2.11, 3.16, 15.66], [-5.14, 1.46, 15.91], [-2.45, 0.11, 16.33], [-5.28, 7.08, 16.88], [-2.31, 5.73, 17.29], [-4.94, 4.04, 17.54], [-1.47, 3.57, 18.0], [-1.44, 7.61, 18.02], [-4.22, 5.84, 18.38], [-4.19, 1.39, 18.41], [-0.72, 0.91, 18.87], [-3.35, 7.71, 19.11], [-0.38, 6.36, 19.53], [-3.21, 4.84, 20.08], [-0.52, 3.49, 20.5], [-3.55, 1.8, 20.75], [-1.36, 1.32, 21.2], [-1.39, 5.36, 21.23], [-4.27, 3.6, 21.59], [-4.3, 7.64, 21.62], [-2.11, 7.16, 22.07], [-5.14, 5.47, 22.32], [-2.45, 4.12, 22.74], [-5.28, 2.6, 23.29], [-2.31, 1.25, 23.71], [-4.94, 8.0, 23.98], [-1.48, 7.6, 24.36], [-1.43, 3.17, 24.42], [-4.22, 1.32, 24.86], [-4.17, 5.48, 24.79], [-0.77, 5.04, 25.28], [-3.29, 3.17, 25.64], [-0.3, 2.08, 25.9], [-3.48, 0.28, 26.66], [-0.68, 7.53, 27.38], [-3.46, 5.61, 27.17], [-1.26, 5.35, 27.56], [-1.6, 1.11, 27.67], [-4.32, 7.39, 28.23], [-4.39, 3.49, 27.87], [-2.63, 3.55, 29.3], [-5.24, 1.49, 29.3], [-2.6, 0.51, 29.78], [-9.09, 5.74, 7.59], [-6.33, 4.03, 7.81], [-9.28, 2.29, 8.14], [-7.19, 1.86, 8.53], [-7.25, 5.79, 8.6], [-10.04, 4.14, 8.71], [-10.01, 7.99, 8.68], [-7.79, 7.78, 9.21], [-11.02, 6.04, 9.6], [-8.28, 4.65, 10.1], [-10.97, 3.17, 10.5], [-7.9, 1.76, 10.85], [-10.55, 0.1, 10.97], [-7.07, 8.08, 11.56], [-7.09, 3.64, 11.66], [-9.87, 1.86, 11.92], [-9.85, 5.86, 12.01], [-6.38, 5.43, 12.51], [-9.0, 3.71, 12.7], [-6.04, 2.35, 13.12], [-8.87, 0.83, 13.67], [-6.18, 7.97, 14.09], [-9.21, 6.28, 14.33], [-7.02, 5.81, 14.79], [-7.05, 1.36, 14.82], [-9.93, 8.08, 15.18], [-9.96, 3.63, 15.2], [-7.77, 3.16, 15.66], [-10.8, 1.46, 15.91], [-8.11, 0.11, 16.33], [-10.94, 7.08, 16.88], [-7.97, 5.73, 17.29], [-10.6, 4.04, 17.54], [-7.13, 3.57, 18.0], [-7.1, 7.61, 18.02], [-9.88, 5.84, 18.38], [-9.85, 1.39, 18.41], [-6.38, 0.91, 18.87], [-9.0, 7.71, 19.11], [-6.04, 6.36, 19.53], [-8.87, 4.84, 20.08], [-6.18, 3.49, 20.5], [-9.21, 1.8, 20.75], [-7.02, 1.32, 21.2], [-7.05, 5.36, 21.23], [-9.93, 3.6, 21.59], [-9.96, 7.64, 21.62], [-7.77, 7.16, 22.07], [-10.8, 5.47, 22.32], [-8.11, 4.12, 22.74], [-10.94, 2.6, 23.29], [-7.97, 1.25, 23.71], [-10.57, 8.02, 24.03], [-7.13, 7.58, 24.34], [-7.05, 3.14, 24.39], [-9.87, 1.39, 24.8], [-9.86, 5.47, 24.71], [-6.35, 4.98, 25.23], [-8.9, 3.31, 25.5], [-6.03, 1.92, 25.92], [-9.32, 0.88, 26.88], [-6.26, 7.2, 27.08], [-9.22, 6.05, 26.89], [-7.22, 5.26, 27.4], [-7.02, 0.83, 27.68], [-9.95, 7.63, 28.24], [-9.87, 3.09, 27.72], [-8.58, 5.24, 29.85], [-11.21, 2.57, 29.69], [-8.3, 2.2, 29.28], [-11.19, 0.06, 42.81], [-8.92, 5.62, 42.66], [-0.13, 6.03, 41.97], [-7.53, 3.99, 40.95], [-10.12, 4.45, 40.35], [-10.56, 7.76, 40.1], [-7.35, 3.8, 38.22], [-10.61, 4.98, 38.01], [-10.38, 7.57, 37.42], [-9.29, 3.38, 36.32], [-9.06, 5.97, 35.73], [-0.99, 7.15, 35.55], [-9.03, 3.14, 33.64], [-9.56, 6.54, 33.41], [-0.92, 6.97, 32.92], [-8.23, 5.08, 31.61], [-10.98, 5.25, 31.45], [-11.19, 8.48, 31.07], [-2.7, 6.43, 42.81], [-0.43, 3.5, 42.66], [-2.96, 3.9, 41.97], [-10.36, 1.87, 40.95], [-1.63, 2.32, 40.35], [-2.08, 5.64, 40.1], [-10.18, 1.67, 38.22], [-2.12, 2.86, 38.01], [-1.89, 5.45, 37.42], [-0.8, 1.26, 36.32], [-0.57, 3.84, 35.73], [-3.82, 5.03, 35.53], [-0.62, 1.04, 33.62], [-1.1, 4.33, 33.36], [-3.69, 4.81, 32.84], [-11.2, 2.66, 31.49], [-2.49, 3.29, 31.0], [-2.74, 6.42, 30.98], [-5.53, 4.31, 42.81], [-3.26, 1.37, 42.66], [-5.79, 1.78, 41.97], [-1.87, 8.23, 40.95], [-4.46, 0.2, 40.35], [-4.91, 3.52, 40.1], [-1.69, 8.04, 38.22], [-4.95, 0.74, 38.01], [-4.72, 3.33, 37.42], [-3.63, 7.63, 36.32], [-3.4, 1.72, 35.73], [-6.67, 2.92, 35.49], [-3.48, 7.4, 33.67], [-3.88, 2.24, 33.37], [-6.44, 2.81, 32.75], [-2.57, 0.61, 31.58], [-5.22, 1.18, 31.0], [-5.57, 4.57, 30.88], [-8.36, 2.18, 42.81], [-6.09, 7.74, 42.66], [-8.61, 8.15, 41.97], [-4.7, 6.11, 40.95], [-7.29, 6.57, 40.35], [-7.73, 1.39, 40.1], [-4.52, 5.92, 38.22], [-7.78, 7.11, 38.01], [-7.55, 1.21, 37.42], [-6.46, 5.5, 36.32], [-6.23, 8.09, 35.73], [-9.5, 0.8, 35.51], [-6.22, 5.34, 33.66], [-6.7, 0.18, 33.34], [-9.31, 0.62, 32.8], [-5.3, 7.03, 31.78], [-7.74, 7.69, 31.14], [-8.45, 2.42, 30.98]], "relaxed_positions_A": [[-3.43, 5.74, 7.59], [-0.67, 4.03, 7.81], [-3.62, 2.29, 8.14], [-1.53, 1.86, 8.53], [-1.59, 5.79, 8.6], [-4.38, 4.14, 8.71], [-4.35, 7.99, 8.68], [-2.13, 7.78, 9.21], [-5.36, 6.04, 9.6], [-2.62, 4.65, 10.1], [-5.31, 3.17, 10.5], [-2.24, 1.76, 10.85], [-4.9, 0.1, 10.97], [-1.41, 8.08, 11.56], [-1.43, 3.64, 11.66], [-4.21, 1.86, 11.92], [-4.19, 5.86, 12.01], [-0.73, 5.43, 12.51], [-3.35, 3.71, 12.7], [-0.38, 2.35, 13.12], [-3.21, 0.83, 13.67], [-0.52, 7.97, 14.09], [-3.55, 6.28, 14.33], [-1.36, 5.81, 14.79], [-1.39, 1.36, 14.82], [-4.27, 8.08, 15.18], [-4.3, 3.63, 15.2], [-2.11, 3.16, 15.66], [-5.14, 1.46, 15.91], [-2.45, 0.11, 16.33], [-5.28, 7.08, 16.88], [-2.31, 5.73, 17.29], [-4.94, 4.04, 17.54], [-1.47, 3.57, 18.0], [-1.44, 7.61, 18.02], [-4.22, 5.84, 18.38], [-4.19, 1.39, 18.41], [-0.72, 0.91, 18.87], [-3.35, 7.71, 19.11], [-0.38, 6.36, 19.53], [-3.21, 4.84, 20.08], [-0.52, 3.49, 20.5], [-3.55, 1.8, 20.75], [-1.36, 1.32, 21.2], [-1.39, 5.36, 21.23], [-4.27, 3.6, 21.59], [-4.3, 7.64, 21.62], [-2.11, 7.16, 22.07], [-5.14, 5.47, 22.32], [-2.45, 4.12, 22.74], [-5.28, 2.6, 23.29], [-2.31, 1.25, 23.71], [-4.95, 8.04, 23.92], [-1.48, 7.63, 24.42], [-1.43, 3.16, 24.43], [-4.23, 1.33, 24.85], [-4.15, 5.43, 24.86], [-0.76, 5.02, 25.29], [-3.31, 3.19, 25.6], [-0.32, 2.04, 25.87], [-3.44, 0.26, 26.58], [-0.71, 7.52, 27.3], [-3.45, 5.58, 27.18], [-1.28, 5.34, 27.58], [-1.63, 1.14, 27.66], [-4.3, 7.4, 28.19], [-4.48, 3.48, 27.97], [-2.66, 3.44, 29.27], [-5.21, 1.45, 29.24], [-2.52, 0.34, 29.71], [-9.09, 5.74, 7.59], [-6.33, 4.03, 7.81], [-9.28, 2.29, 8.14], [-7.19, 1.86, 8.53], [-7.25, 5.79, 8.6], [-10.04, 4.14, 8.71], [-10.01, 7.99, 8.68], [-7.79, 7.78, 9.21], [-11.02, 6.04, 9.6], [-8.28, 4.65, 10.1], [-10.97, 3.17, 10.5], [-7.9, 1.76, 10.85], [-10.55, 0.1, 10.97], [-7.07, 8.08, 11.56], [-7.09, 3.64, 11.66], [-9.87, 1.86, 11.92], [-9.85, 5.86, 12.01], [-6.38, 5.43, 12.51], [-9.0, 3.71, 12.7], [-6.04, 2.35, 13.12], [-8.87, 0.83, 13.67], [-6.18, 7.97, 14.09], [-9.21, 6.28, 14.33], [-7.02, 5.81, 14.79], [-7.05, 1.36, 14.82], [-9.93, 8.08, 15.18], [-9.96, 3.63, 15.2], [-7.77, 3.16, 15.66], [-10.8, 1.46, 15.91], [-8.11, 0.11, 16.33], [-10.94, 7.08, 16.88], [-7.97, 5.73, 17.29], [-10.6, 4.04, 17.54], [-7.13, 3.57, 18.0], [-7.1, 7.61, 18.02], [-9.88, 5.84, 18.38], [-9.85, 1.39, 18.41], [-6.38, 0.91, 18.87], [-9.0, 7.71, 19.11], [-6.04, 6.36, 19.53], [-8.87, 4.84, 20.08], [-6.18, 3.49, 20.5], [-9.21, 1.8, 20.75], [-7.02, 1.32, 21.2], [-7.05, 5.36, 21.23], [-9.93, 3.6, 21.59], [-9.96, 7.64, 21.62], [-7.77, 7.16, 22.07], [-10.8, 5.47, 22.32], [-8.11, 4.12, 22.74], [-10.94, 2.6, 23.29], [-7.97, 1.25, 23.71], [-10.59, 8.03, 24.0], [-7.1, 7.57, 24.38], [-7.06, 3.13, 24.4], [-9.88, 1.38, 24.8], [-9.87, 5.47, 24.73], [-6.35, 4.95, 25.23], [-8.92, 3.3, 25.47], [-6.05, 1.89, 25.91], [-9.37, 0.88, 26.9], [-6.21, 7.18, 26.96], [-9.23, 6.14, 26.89], [-7.24, 5.31, 27.4], [-7.03, 0.79, 27.69], [-10.03, 7.64, 28.24], [-9.84, 3.09, 27.76], [-8.62, 5.25, 29.83], [-11.14, 2.47, 29.63], [-8.23, 2.22, 29.25], [-11.18, 0.03, 42.81], [-8.91, 5.59, 42.65], [-0.12, 6.0, 41.97], [-7.52, 3.96, 40.95], [-10.11, 4.42, 40.34], [-10.56, 7.73, 40.1], [-7.34, 3.77, 38.22], [-10.6, 4.95, 38.01], [-10.37, 7.54, 37.41], [-9.28, 3.35, 36.32], [-9.05, 5.94, 35.72], [-1.01, 7.14, 35.55], [-9.04, 3.12, 33.61], [-9.57, 6.49, 33.37], [-0.92, 6.91, 32.91], [-8.25, 5.01, 31.58], [-11.18, 5.21, 31.25], [-11.18, 8.46, 31.08], [-2.69, 6.4, 42.81], [-0.42, 3.47, 42.65], [-2.95, 3.87, 41.97], [-10.35, 1.84, 40.95], [-1.62, 2.29, 40.34], [-2.07, 5.61, 40.1], [-10.17, 1.64, 38.22], [-2.11, 2.83, 38.01], [-1.88, 5.42, 37.41], [-0.79, 1.23, 36.32], [-0.57, 3.81, 35.72], [-3.84, 5.01, 35.52], [-0.6, 1.0, 33.56], [-1.11, 4.31, 33.35], [-3.71, 4.76, 32.84], [-11.14, 2.64, 31.43], [-2.51, 3.18, 30.98], [-2.73, 6.32, 30.94], [-5.52, 4.28, 42.81], [-3.25, 1.34, 42.65], [-5.78, 1.75, 41.97], [-1.87, 8.2, 40.95], [-4.45, 0.17, 40.34], [-4.9, 3.49, 40.1], [-1.68, 8.01, 38.22], [-4.94, 0.71, 38.01], [-4.71, 3.3, 37.41], [-3.62, 7.6, 36.32], [-3.39, 1.69, 35.72], [-6.67, 2.89, 35.49], [-3.45, 7.34, 33.64], [-3.88, 2.18, 33.38], [-6.46, 2.73, 32.75], [-2.57, 0.52, 31.51], [-5.12, 1.18, 30.96], [-5.59, 4.49, 30.86], [-8.35, 2.15, 42.81], [-6.08, 7.71, 42.65], [-8.61, 8.12, 41.97], [-4.7, 6.08, 40.95], [-7.28, 6.54, 40.34], [-7.73, 1.36, 40.1], [-4.51, 5.89, 38.22], [-7.77, 7.08, 38.01], [-7.54, 1.18, 37.41], [-6.45, 5.47, 36.32], [-6.22, 8.06, 35.72], [-9.5, 0.79, 35.49], [-6.25, 5.26, 33.64], [-6.68, 0.09, 33.33], [-9.28, 0.55, 32.77], [-5.33, 6.95, 31.73], [-7.68, 7.68, 30.95], [-8.43, 2.38, 30.96]], "largest_force_eV_per_A": 0.037}, "notes_on_the_results": {"warnings": ["TaAs₂ has few states at its Fermi level, which its faces, strain or doping can therefore move, and it's calculated without spin–orbit coupling.", "The joined cell has rearranged, moving an atom of O in Pb₂O₃ by 3.0 Å, and another search could end elsewhere.", "The crystals have begun to react or mix, and the values include that. These atoms have lost at least half of their shortest bonds to their own crystal, and are bonded to the other: 1 O of Pb₂O₃ (from Pb to As) and 2 O of Pb₂O₃ (from Pb to Ta)."]}, "run_times": ["structure search with the learned potential PET-MAD and D3 (212 atoms): 526 s on 16 vCPUs (AMD EPYC).", "r²SCAN+rVV10 potentials and edges of a bulk crystal in our DFT code (20 atoms): 25 s on 16 vCPUs (Intel Xeon).", "HSE06 band edges of a bulk crystal in our DFT code (20 atoms): 13 s on 60 vCPUs (AMD EPYC).", "r²SCAN+rVV10 relaxation of a slab in our DFT code, 3 runs (72 to 212 atoms): 97 to 1,255 s each on 16 vCPUs (AMD EPYC, Intel Xeon).", "r²SCAN+rVV10 single point of a slab in our DFT code, 2 runs (140 to 212 atoms): 212 to 612 s each on 60 vCPUs (AMD EPYC, Intel Xeon).", "r²SCAN+rVV10 single point of a slab in our DFT code (72 atoms): 195 s on 16 vCPUs (Intel Xeon)."]}